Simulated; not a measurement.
{"series": "Thermal ALD on Mo₅Si₃(110) with Si3H8", "what_changes": "the metal's precursor", "about": "These values are gathered from the members' own records, and the series may have further members that aren't given here. A pair of members is compared in the methods that have both. The methods disagree on it if two put it in opposite orders, each by more than any stated margin, and it's otherwise too close to tell if one is within that margin. Signs are counted likewise. A percentage is null where the mean size is within the margin. Agreement between methods doesn't show that they're right.", "quantities": [{"quantity": "the lowest temperature at which the precursor by itself goes on depositing its metal, or a carbide, nitride, oxide or phosphide of it, in K", "methods_and_checks": ["Our own mean-field simulations of thermal ALD on one face of the film, every 25 °C from 50 to 650 °C, with rate constants from plane-wave DFT: rev-vdW-DF2's structures and vibrations, and each functional's single points. Doses are 10 Pa of the precursor for 2 s and 100 Pa of each co-reactant for 10 s. optB88-vdW is close kin to rev-vdW-DF2, and RPBE has no dispersion, which can give a molecule a false barrier to landing. The model has only the film's own surface and buries free carbon only where a quantity says so, so it can miss the decomposition that ends a real window. It assumes that by-products never return, so that an uphill cycle can run, that a dose of Si or B limits itself, and that just one layer of a compound film can react in a cycle, and mixes freely. It also assumes that H and a co-reactant's own species don't crowd the precursor's, though in DFT's layers they do. Many windows rest on that, so a note gives rev-vdW-DF2's value with shared crowding where it differs. Each cycle has its own list of steps, whose choice can change a carbon-bearing precursor's growth hundreds of times, and decide whether there is any. A full layer can jam, since a step's products need their whole size in it, which can give a false lack of growth. Growth can be very sensitive to those sizes: making one residue 7% smaller cut one cycle's a hundredfold, and giving fragments that differ only in H their own sizes, in place of one, moved some onsets by over 200 K, in several functionals alike. Growth counts as the film's where it's near its composition, the precursor doesn't go on depositing with its residues, and no one foreign solid stays favoured, with over one atom a nm² of its foreign elements on the face, through all the doses (in unlimited growth, the precursor's) of the last cycle, or of most of the last ones where they swing. One usually is after some dose, so a real film may be impure. Growth doesn't count as self-limited where a longer dose of the precursor, or of a co-reactant with Al or Zn, was found to raise the deposit steeply, to several layers. All four functionals put every checked deposition from a halide, a carbonyl or RuO4 too far uphill, by about half of its enthalpy's mean size, so a lack of growth, or etching, may be false even where they agree. This model missed our pass mark against published processes (70% of each outcome right, and temperatures within 50 K, better than guessing their median and 75% in order). So did an earlier version, whose cases guided its changes. It ran at its own doses, on flat faces, and is fitted to no case, but wasn't built blind to any. Growth counted, self-limited or not, at any temperature that the paper tried, unless one foreign solid stayed favoured. The figures are rev-vdW-DF2's. Its new cases are too few for a pass. Of 6 processes that grew the metal, it grew it in 3, but all of those are just old cases with one more dose. In 6 that grew an oxide or a nitride, it grew no metal, but nothing else either. For 7 precursors, its temperatures of decomposition were a mean 219 K from the published ones (42% of the absolute temperature; +162 K with its sign), or 120 K (23%; +40 K) if their carbon can become graphite, against 85 K for guessing their median. Many of the published ones are only upper bounds, and one is disputed. On the old cases, which are no test of the changes, it grew the metal in 19 of the 24 that did (RPBE in 4, and rev-vdW-DF2 in 2 if every adsorbate crowds every other), and wrongly in 3 of the 11 that didn't. It was off by 78 K (16%; +58 K) in 18 lowest reported temperatures of growth, against 47 K for guessing, and by 267 K (50%; +255 K) in 8 of decomposition, or 126 K (24%; +37 K) with graphite, against 86 K. Temperatures outside 50 to 650 °C count as those ends, and without graphite 9 of the 15 precursors didn't decompose below 650 °C. Most of the processes that grew the metal burn the ligands of Ru, Rh or Ir, and none confirms the model's growth from a chloride, or of a silicide or an aluminide. The model also missed our pass mark on published processes for Co, Cu, Ni, Pt, W and four nitrides, with no silicide or aluminide among them. They were listed beforehand, but the model was then changed after runs on closely related cycles, and a few weren't calculated. In rev-vdW-DF2 it grew the metal in 13 of 15 that did (7 if every adsorbate crowds every other, and 4 in RPBE), though two of those were only a Cu precursor's own decomposition. The count stayed at 13 until more of nitrogen's steps were added, which made it 14, but that came after these results had been seen, so the gain is no test. It grew the metal in just 2 of 12 more that had been set aside as poorer tests. It grew a conducting nitride in 2 of 10 that did, and only from 450 °C. Of 28 that gave an oxide, another nitride or nothing, it wrongly grew the conductor in 11 (4 with that crowding), and nothing in 14. With O₂ or O₃ as the only co-reactant, all 12 processes of Co, Cu, Ni and W really gave oxides, but it gave the metal in 7. It was off by a mean 122 K (23% of the absolute temperature; +89 K with its sign) in 11 lowest reported temperatures of growth, most of all on the nitrides, against 79 K for guessing their median. In 11 temperatures of decomposition, many only bounds and none on Cu or Ni, it was off by 264 K (51%; +264 K), or 135 K (26%; +84 K) with graphite, against 66 K. Those figures count as 650 °C the 2 that didn't grow below that, and the 7 that didn't decompose (1 with graphite)."], "members": [{"member": "Mo((CH3)3CN)2(N(CH3)2)2", "note": "No temperature can be given in RPBE. Any metal from the precursor by itself grows at this compound face's rates, though it would soon cover the face, so such growth may be false. The precursor's carbon has no sink in the model's main runs, so any that stays shuts the face, and limits the growth by assumption. A lack of deposition by the precursor alone, or a window's upper end, is therefore no sign that it's stable. In the other limit, if its carbon can also become graphite with no barrier, which may be too easy, the precursor alone first goes on depositing at 475 °C in rev-vdW-DF2. Only bare C atoms and chains become graphite, so any other fragments can jam the face, and delay that by over 100 K. Near or below the simulated amounts of N*, DFT's layers rebuild the face or react, so their saturation is unsure, and a real face may go on reacting.", "rev-vdW-DF2": 748.0, "r²SCAN+rVV10": 848.0, "optB88-vdW": 798.0}, {"member": "Mo(C6H6)2", "note": "No temperature can be given in rev-vdW-DF2, r²SCAN+rVV10, optB88-vdW and RPBE. The precursor's carbon has no sink in the model's main runs, so any that stays shuts the face, and limits the growth by assumption. A lack of deposition by the precursor alone, or a window's upper end, is therefore no sign that it's stable. In the other limit, if its carbon can also become graphite with no barrier, which may be too easy, the precursor alone first goes on depositing at 500 °C in rev-vdW-DF2. Only bare C atoms and chains become graphite, so any other fragments can jam the face, and delay that by over 100 K."}, {"member": "Mo(CO)6", "note": "No temperature can be given in RPBE. Any metal from the precursor by itself grows at this compound face's rates, though it would soon cover the face, so such growth may be false. The precursor's carbon has no sink in the model's main runs, so any that stays shuts the face, and limits the growth by assumption. A lack of deposition by the precursor alone, or a window's upper end, is therefore no sign that it's stable. In the other limit, if its carbon can also become graphite with no barrier, which may be too easy, the precursor alone first goes on depositing at 450 °C in rev-vdW-DF2. Only bare C atoms and chains become graphite, so any other fragments can jam the face, and delay that by over 100 K.", "rev-vdW-DF2": 723.0, "r²SCAN+rVV10": 648.0}, {"member": "Mo(N(CH3)2)4", "note": "No temperature can be given in RPBE. Any metal from the precursor by itself grows at this compound face's rates, though it would soon cover the face, so such growth may be false. The precursor's carbon has no sink in the model's main runs, so any that stays shuts the face, and limits the growth by assumption. A lack of deposition by the precursor alone, or a window's upper end, is therefore no sign that it's stable. In the other limit, if its carbon can also become graphite with no barrier, which may be too easy, the precursor alone first goes on depositing at 200 °C in rev-vdW-DF2. Only bare C atoms and chains become graphite, so any other fragments can jam the face, and delay that by over 100 K.", "rev-vdW-DF2": 473.0, "r²SCAN+rVV10": 498.0, "optB88-vdW": 473.0}, {"member": "MoBr4", "note": "None up to 923 K in RPBE. Any metal from the precursor by itself grows at this compound face's rates, though it would soon cover the face, so such growth may be false. MoBr3 leaves as fast as its vapour pressure in the model allows at 400 °C in r²SCAN+rVV10. That rate is an upper bound, and the pressure can be several powers of ten off, so any etching, onset or end of growth there is unsure.", "rev-vdW-DF2": 823.0, "r²SCAN+rVV10": 873.0, "optB88-vdW": 798.0}, {"member": "MoCl4", "note": "None up to 923 K in rev-vdW-DF2, r²SCAN+rVV10, optB88-vdW and RPBE. MoCl3 leaves as fast as its vapour pressure in the model allows at 350 °C in r²SCAN+rVV10; 375 °C in optB88-vdW. That rate is an upper bound, and the pressure can be several powers of ten off, so any etching, onset or end of growth there is unsure."}, {"member": "MoCl5", "note": "None up to 923 K in rev-vdW-DF2, r²SCAN+rVV10, optB88-vdW and RPBE."}, {"member": "MoF5", "note": "None up to 923 K in rev-vdW-DF2, optB88-vdW and RPBE. Any metal from the precursor by itself grows at this compound face's rates, though it would soon cover the face, so such growth may be false. MoF4 leaves as fast as its vapour pressure in the model allows at 100 to 150 °C in rev-vdW-DF2; 200 to 275 °C in r²SCAN+rVV10; 150 to 225 °C in optB88-vdW. That rate is an upper bound, and the pressure can be several powers of ten off, so any etching, onset or end of growth there is unsure. Near or below the simulated amounts of F*, DFT's layers rebuild the face or react, so their saturation is unsure, and a real face may go on reacting.", "r²SCAN+rVV10": 523.0}, {"member": "MoF6", "note": "None up to 923 K in rev-vdW-DF2, r²SCAN+rVV10, optB88-vdW and RPBE. Near or below the simulated amounts of F*, DFT's layers rebuild the face or react, so their saturation is unsure, and a real face may go on reacting."}, {"member": "MoH2Cp2", "note": "No temperature can be given in rev-vdW-DF2, r²SCAN+rVV10, optB88-vdW and RPBE. The precursor's carbon has no sink in the model's main runs, so any that stays shuts the face, and limits the growth by assumption. A lack of deposition by the precursor alone, or a window's upper end, is therefore no sign that it's stable. In the other limit, if its carbon can also become graphite with no barrier, which may be too easy, the precursor alone first goes on depositing at 625 °C in rev-vdW-DF2. Only bare C atoms and chains become graphite, so any other fragments can jam the face, and delay that by over 100 K."}, {"member": "MoI4", "note": "Any metal from the precursor by itself grows at this compound face's rates, though it would soon cover the face, so such growth may be false. MoI3 leaves as fast as its vapour pressure in the model allows at 400 to 500 °C in rev-vdW-DF2; 425 to 550 °C in r²SCAN+rVV10; 425 to 500 °C in optB88-vdW. That rate is an upper bound, and the pressure can be several powers of ten off, so any etching, onset or end of growth there is unsure. In rev-vdW-DF2 MoI4's dose is over 10,000 times its vapour pressure at 50 to 75 °C, so it would probably just condense there. The model doesn't let it, so any growth there may be false.", "rev-vdW-DF2": 698.0, "r²SCAN+rVV10": 798.0, "optB88-vdW": 673.0, "RPBE": 623.0}, {"member": "MoO2Br2", "note": "None up to 923 K in rev-vdW-DF2, r²SCAN+rVV10, optB88-vdW and RPBE. MoOBr2 or SiO leaves as fast as its vapour pressure in the model allows at 550 to 575 °C in rev-vdW-DF2; 375 °C in r²SCAN+rVV10; 575 °C in optB88-vdW. That rate is an upper bound, and the pressure can be several powers of ten off, so any etching, onset or end of growth there is unsure. Near or below the simulated amounts of O*, DFT's layers rebuild the face or react, so their saturation is unsure, and a real face may go on reacting."}, {"member": "MoO2Cl2", "note": "None up to 923 K in rev-vdW-DF2, r²SCAN+rVV10, optB88-vdW and RPBE. MoOCl2 or SiO leaves as fast as its vapour pressure in the model allows at 550 to 575 °C in rev-vdW-DF2; 350 °C in r²SCAN+rVV10; 575 °C in optB88-vdW. That rate is an upper bound, and the pressure can be several powers of ten off, so any etching, onset or end of growth there is unsure. Near or below the simulated amounts of O*, DFT's layers rebuild the face or react, so their saturation is unsure, and a real face may go on reacting."}, {"member": "MoOCl4", "note": "None up to 923 K in rev-vdW-DF2, r²SCAN+rVV10, optB88-vdW and RPBE. Near or below the simulated amounts of O*, DFT's layers rebuild the face or react, so their saturation is unsure, and a real face may go on reacting."}]}, {"quantity": "the lowest temperature at which one dose of the precursor by itself leaves a C atom a nm² in broken ligands, in K", "methods_and_checks": ["Our own mean-field simulations of thermal ALD on one face of the film, every 25 °C from 50 to 650 °C, with rate constants from plane-wave DFT: rev-vdW-DF2's structures and vibrations, and each functional's single points. Doses are 10 Pa of the precursor for 2 s and 100 Pa of each co-reactant for 10 s. optB88-vdW is close kin to rev-vdW-DF2, and RPBE has no dispersion, which can give a molecule a false barrier to landing. The model has only the film's own surface and buries free carbon only where a quantity says so, so it can miss the decomposition that ends a real window. It assumes that by-products never return, so that an uphill cycle can run, that a dose of Si or B limits itself, and that just one layer of a compound film can react in a cycle, and mixes freely. It also assumes that H and a co-reactant's own species don't crowd the precursor's, though in DFT's layers they do. Many windows rest on that, so a note gives rev-vdW-DF2's value with shared crowding where it differs. Each cycle has its own list of steps, whose choice can change a carbon-bearing precursor's growth hundreds of times, and decide whether there is any. A full layer can jam, since a step's products need their whole size in it, which can give a false lack of growth. Growth can be very sensitive to those sizes: making one residue 7% smaller cut one cycle's a hundredfold, and giving fragments that differ only in H their own sizes, in place of one, moved some onsets by over 200 K, in several functionals alike. Growth counts as the film's where it's near its composition, the precursor doesn't go on depositing with its residues, and no one foreign solid stays favoured, with over one atom a nm² of its foreign elements on the face, through all the doses (in unlimited growth, the precursor's) of the last cycle, or of most of the last ones where they swing. One usually is after some dose, so a real film may be impure. Growth doesn't count as self-limited where a longer dose of the precursor, or of a co-reactant with Al or Zn, was found to raise the deposit steeply, to several layers. All four functionals put every checked deposition from a halide, a carbonyl or RuO4 too far uphill, by about half of its enthalpy's mean size, so a lack of growth, or etching, may be false even where they agree. This model missed our pass mark against published processes (70% of each outcome right, and temperatures within 50 K, better than guessing their median and 75% in order). So did an earlier version, whose cases guided its changes. It ran at its own doses, on flat faces, and is fitted to no case, but wasn't built blind to any. Growth counted, self-limited or not, at any temperature that the paper tried, unless one foreign solid stayed favoured. The figures are rev-vdW-DF2's. Its new cases are too few for a pass. Of 6 processes that grew the metal, it grew it in 3, but all of those are just old cases with one more dose. In 6 that grew an oxide or a nitride, it grew no metal, but nothing else either. For 7 precursors, its temperatures of decomposition were a mean 219 K from the published ones (42% of the absolute temperature; +162 K with its sign), or 120 K (23%; +40 K) if their carbon can become graphite, against 85 K for guessing their median. Many of the published ones are only upper bounds, and one is disputed. On the old cases, which are no test of the changes, it grew the metal in 19 of the 24 that did (RPBE in 4, and rev-vdW-DF2 in 2 if every adsorbate crowds every other), and wrongly in 3 of the 11 that didn't. It was off by 78 K (16%; +58 K) in 18 lowest reported temperatures of growth, against 47 K for guessing, and by 267 K (50%; +255 K) in 8 of decomposition, or 126 K (24%; +37 K) with graphite, against 86 K. Temperatures outside 50 to 650 °C count as those ends, and without graphite 9 of the 15 precursors didn't decompose below 650 °C. Most of the processes that grew the metal burn the ligands of Ru, Rh or Ir, and none confirms the model's growth from a chloride, or of a silicide or an aluminide. The model also missed our pass mark on published processes for Co, Cu, Ni, Pt, W and four nitrides, with no silicide or aluminide among them. They were listed beforehand, but the model was then changed after runs on closely related cycles, and a few weren't calculated. In rev-vdW-DF2 it grew the metal in 13 of 15 that did (7 if every adsorbate crowds every other, and 4 in RPBE), though two of those were only a Cu precursor's own decomposition. The count stayed at 13 until more of nitrogen's steps were added, which made it 14, but that came after these results had been seen, so the gain is no test. It grew the metal in just 2 of 12 more that had been set aside as poorer tests. It grew a conducting nitride in 2 of 10 that did, and only from 450 °C. Of 28 that gave an oxide, another nitride or nothing, it wrongly grew the conductor in 11 (4 with that crowding), and nothing in 14. With O₂ or O₃ as the only co-reactant, all 12 processes of Co, Cu, Ni and W really gave oxides, but it gave the metal in 7. It was off by a mean 122 K (23% of the absolute temperature; +89 K with its sign) in 11 lowest reported temperatures of growth, most of all on the nitrides, against 79 K for guessing their median. In 11 temperatures of decomposition, many only bounds and none on Cu or Ni, it was off by 264 K (51%; +264 K), or 135 K (26%; +84 K) with graphite, against 66 K. Those figures count as 650 °C the 2 that didn't grow below that, and the 7 that didn't decompose (1 with graphite)."], "members": [{"member": "Mo((CH3)3CN)2(N(CH3)2)2", "note": "None up to 923 K in RPBE. Perhaps lower in rev-vdW-DF2, r²SCAN+rVV10 and optB88-vdW. Any metal from the precursor by itself grows at this compound face's rates, though it would soon cover the face, so such growth may be false. The precursor's carbon has no sink in the model's main runs, so any that stays shuts the face, and limits the growth by assumption. A lack of deposition by the precursor alone, or a window's upper end, is therefore no sign that it's stable. In the other limit, if its carbon can also become graphite with no barrier, which may be too easy, the precursor alone first goes on depositing at 475 °C in rev-vdW-DF2. Only bare C atoms and chains become graphite, so any other fragments can jam the face, and delay that by over 100 K. Near or below the simulated amounts of N*, DFT's layers rebuild the face or react, so their saturation is unsure, and a real face may go on reacting.", "rev-vdW-DF2": 323.0, "r²SCAN+rVV10": 323.0, "optB88-vdW": 323.0}, {"member": "Mo(C6H6)2", "note": "None up to 923 K in RPBE. Perhaps lower in rev-vdW-DF2, r²SCAN+rVV10 and optB88-vdW. The precursor's carbon has no sink in the model's main runs, so any that stays shuts the face, and limits the growth by assumption. A lack of deposition by the precursor alone, or a window's upper end, is therefore no sign that it's stable. In the other limit, if its carbon can also become graphite with no barrier, which may be too easy, the precursor alone first goes on depositing at 500 °C in rev-vdW-DF2. Only bare C atoms and chains become graphite, so any other fragments can jam the face, and delay that by over 100 K.", "rev-vdW-DF2": 323.0, "r²SCAN+rVV10": 323.0, "optB88-vdW": 323.0}, {"member": "Mo(CO)6", "note": "None up to 923 K in rev-vdW-DF2, r²SCAN+rVV10, optB88-vdW and RPBE. Any metal from the precursor by itself grows at this compound face's rates, though it would soon cover the face, so such growth may be false. The precursor's carbon has no sink in the model's main runs, so any that stays shuts the face, and limits the growth by assumption. A lack of deposition by the precursor alone, or a window's upper end, is therefore no sign that it's stable. In the other limit, if its carbon can also become graphite with no barrier, which may be too easy, the precursor alone first goes on depositing at 450 °C in rev-vdW-DF2. Only bare C atoms and chains become graphite, so any other fragments can jam the face, and delay that by over 100 K."}, {"member": "Mo(N(CH3)2)4", "note": "None up to 923 K in RPBE. Perhaps lower in rev-vdW-DF2, r²SCAN+rVV10 and optB88-vdW. Any metal from the precursor by itself grows at this compound face's rates, though it would soon cover the face, so such growth may be false. The precursor's carbon has no sink in the model's main runs, so any that stays shuts the face, and limits the growth by assumption. A lack of deposition by the precursor alone, or a window's upper end, is therefore no sign that it's stable. In the other limit, if its carbon can also become graphite with no barrier, which may be too easy, the precursor alone first goes on depositing at 200 °C in rev-vdW-DF2. Only bare C atoms and chains become graphite, so any other fragments can jam the face, and delay that by over 100 K.", "rev-vdW-DF2": 323.0, "r²SCAN+rVV10": 323.0, "optB88-vdW": 323.0}, {"member": "MoH2Cp2", "note": "Perhaps lower in rev-vdW-DF2, r²SCAN+rVV10 and optB88-vdW. The precursor's carbon has no sink in the model's main runs, so any that stays shuts the face, and limits the growth by assumption. A lack of deposition by the precursor alone, or a window's upper end, is therefore no sign that it's stable. In the other limit, if its carbon can also become graphite with no barrier, which may be too easy, the precursor alone first goes on depositing at 625 °C in rev-vdW-DF2. Only bare C atoms and chains become graphite, so any other fragments can jam the face, and delay that by over 100 K.", "rev-vdW-DF2": 323.0, "r²SCAN+rVV10": 323.0, "optB88-vdW": 323.0, "RPBE": 773.0}], "agreement": {"margin": 25.0, "all methods but RPBE": {"on_each_member's_sign": {"agree": 4, "disagree": 0}, "on_each_pair's_order": {"agree": 0, "disagree": 0, "too_close_to_tell": 6}}, "all methods": {"on_each_member's_sign": {"agree": 4, "disagree": 0}, "on_each_pair's_order": {"agree": 0, "disagree": 0, "too_close_to_tell": 6}}, "r²SCAN+rVV10 against rev-vdW-DF2": {"on_each_member's_sign": {"agree": 4, "disagree": 0}, "on_each_pair's_order": {"agree": 0, "disagree": 0, "too_close_to_tell": 6}, "mean_difference": 0.0, "mean_absolute_difference_as_percent_of_the_mean_size": 0.0, "mean_absolute_difference_in_changes_between_members_as_percent_of_their_mean_size": null}, "optB88-vdW against rev-vdW-DF2": {"on_each_member's_sign": {"agree": 4, "disagree": 0}, "on_each_pair's_order": {"agree": 0, "disagree": 0, "too_close_to_tell": 6}, "mean_difference": 0.0, "mean_absolute_difference_as_percent_of_the_mean_size": 0.0, "mean_absolute_difference_in_changes_between_members_as_percent_of_their_mean_size": null}}}, {"quantity": "the lowest temperature at which the precursor by itself goes on depositing if its carbon can also become graphite with no barrier, in K", "methods_and_checks": ["Our own mean-field simulations of thermal ALD on one face of the film, every 25 °C from 50 to 650 °C, with rate constants from plane-wave DFT: rev-vdW-DF2's structures and vibrations, and each functional's single points. Doses are 10 Pa of the precursor for 2 s and 100 Pa of each co-reactant for 10 s. optB88-vdW is close kin to rev-vdW-DF2, and RPBE has no dispersion, which can give a molecule a false barrier to landing. The model has only the film's own surface and buries free carbon only where a quantity says so, so it can miss the decomposition that ends a real window. It assumes that by-products never return, so that an uphill cycle can run, that a dose of Si or B limits itself, and that just one layer of a compound film can react in a cycle, and mixes freely. It also assumes that H and a co-reactant's own species don't crowd the precursor's, though in DFT's layers they do. Many windows rest on that, so a note gives rev-vdW-DF2's value with shared crowding where it differs. Each cycle has its own list of steps, whose choice can change a carbon-bearing precursor's growth hundreds of times, and decide whether there is any. A full layer can jam, since a step's products need their whole size in it, which can give a false lack of growth. Growth can be very sensitive to those sizes: making one residue 7% smaller cut one cycle's a hundredfold, and giving fragments that differ only in H their own sizes, in place of one, moved some onsets by over 200 K, in several functionals alike. Growth counts as the film's where it's near its composition, the precursor doesn't go on depositing with its residues, and no one foreign solid stays favoured, with over one atom a nm² of its foreign elements on the face, through all the doses (in unlimited growth, the precursor's) of the last cycle, or of most of the last ones where they swing. One usually is after some dose, so a real film may be impure. Growth doesn't count as self-limited where a longer dose of the precursor, or of a co-reactant with Al or Zn, was found to raise the deposit steeply, to several layers. All four functionals put every checked deposition from a halide, a carbonyl or RuO4 too far uphill, by about half of its enthalpy's mean size, so a lack of growth, or etching, may be false even where they agree. This model missed our pass mark against published processes (70% of each outcome right, and temperatures within 50 K, better than guessing their median and 75% in order). So did an earlier version, whose cases guided its changes. It ran at its own doses, on flat faces, and is fitted to no case, but wasn't built blind to any. Growth counted, self-limited or not, at any temperature that the paper tried, unless one foreign solid stayed favoured. The figures are rev-vdW-DF2's. Its new cases are too few for a pass. Of 6 processes that grew the metal, it grew it in 3, but all of those are just old cases with one more dose. In 6 that grew an oxide or a nitride, it grew no metal, but nothing else either. For 7 precursors, its temperatures of decomposition were a mean 219 K from the published ones (42% of the absolute temperature; +162 K with its sign), or 120 K (23%; +40 K) if their carbon can become graphite, against 85 K for guessing their median. Many of the published ones are only upper bounds, and one is disputed. On the old cases, which are no test of the changes, it grew the metal in 19 of the 24 that did (RPBE in 4, and rev-vdW-DF2 in 2 if every adsorbate crowds every other), and wrongly in 3 of the 11 that didn't. It was off by 78 K (16%; +58 K) in 18 lowest reported temperatures of growth, against 47 K for guessing, and by 267 K (50%; +255 K) in 8 of decomposition, or 126 K (24%; +37 K) with graphite, against 86 K. Temperatures outside 50 to 650 °C count as those ends, and without graphite 9 of the 15 precursors didn't decompose below 650 °C. Most of the processes that grew the metal burn the ligands of Ru, Rh or Ir, and none confirms the model's growth from a chloride, or of a silicide or an aluminide. The model also missed our pass mark on published processes for Co, Cu, Ni, Pt, W and four nitrides, with no silicide or aluminide among them. They were listed beforehand, but the model was then changed after runs on closely related cycles, and a few weren't calculated. In rev-vdW-DF2 it grew the metal in 13 of 15 that did (7 if every adsorbate crowds every other, and 4 in RPBE), though two of those were only a Cu precursor's own decomposition. The count stayed at 13 until more of nitrogen's steps were added, which made it 14, but that came after these results had been seen, so the gain is no test. It grew the metal in just 2 of 12 more that had been set aside as poorer tests. It grew a conducting nitride in 2 of 10 that did, and only from 450 °C. Of 28 that gave an oxide, another nitride or nothing, it wrongly grew the conductor in 11 (4 with that crowding), and nothing in 14. With O₂ or O₃ as the only co-reactant, all 12 processes of Co, Cu, Ni and W really gave oxides, but it gave the metal in 7. It was off by a mean 122 K (23% of the absolute temperature; +89 K with its sign) in 11 lowest reported temperatures of growth, most of all on the nitrides, against 79 K for guessing their median. In 11 temperatures of decomposition, many only bounds and none on Cu or Ni, it was off by 264 K (51%; +264 K), or 135 K (26%; +84 K) with graphite, against 66 K. Those figures count as 650 °C the 2 that didn't grow below that, and the 7 that didn't decompose (1 with graphite)."], "members": [{"member": "Mo((CH3)3CN)2(N(CH3)2)2", "note": "No temperature can be given in RPBE. Any metal from the precursor by itself grows at this compound face's rates, though it would soon cover the face, so such growth may be false. The precursor's carbon has no sink in the model's main runs, so any that stays shuts the face, and limits the growth by assumption. A lack of deposition by the precursor alone, or a window's upper end, is therefore no sign that it's stable. In the other limit, if its carbon can also become graphite with no barrier, which may be too easy, the precursor alone first goes on depositing at 475 °C in rev-vdW-DF2. Only bare C atoms and chains become graphite, so any other fragments can jam the face, and delay that by over 100 K. Near or below the simulated amounts of N*, DFT's layers rebuild the face or react, so their saturation is unsure, and a real face may go on reacting.", "rev-vdW-DF2": 748.0, "r²SCAN+rVV10": 823.0, "optB88-vdW": 798.0}, {"member": "Mo(C6H6)2", "note": "No temperature can be given in RPBE. The precursor's carbon has no sink in the model's main runs, so any that stays shuts the face, and limits the growth by assumption. A lack of deposition by the precursor alone, or a window's upper end, is therefore no sign that it's stable. In the other limit, if its carbon can also become graphite with no barrier, which may be too easy, the precursor alone first goes on depositing at 500 °C in rev-vdW-DF2. Only bare C atoms and chains become graphite, so any other fragments can jam the face, and delay that by over 100 K.", "rev-vdW-DF2": 773.0, "r²SCAN+rVV10": 823.0, "optB88-vdW": 773.0}, {"member": "Mo(CO)6", "note": "No temperature can be given in RPBE. Any metal from the precursor by itself grows at this compound face's rates, though it would soon cover the face, so such growth may be false. The precursor's carbon has no sink in the model's main runs, so any that stays shuts the face, and limits the growth by assumption. A lack of deposition by the precursor alone, or a window's upper end, is therefore no sign that it's stable. In the other limit, if its carbon can also become graphite with no barrier, which may be too easy, the precursor alone first goes on depositing at 450 °C in rev-vdW-DF2. Only bare C atoms and chains become graphite, so any other fragments can jam the face, and delay that by over 100 K.", "rev-vdW-DF2": 723.0, "r²SCAN+rVV10": 648.0}, {"member": "Mo(N(CH3)2)4", "note": "No temperature can be given in RPBE. Any metal from the precursor by itself grows at this compound face's rates, though it would soon cover the face, so such growth may be false. The precursor's carbon has no sink in the model's main runs, so any that stays shuts the face, and limits the growth by assumption. A lack of deposition by the precursor alone, or a window's upper end, is therefore no sign that it's stable. In the other limit, if its carbon can also become graphite with no barrier, which may be too easy, the precursor alone first goes on depositing at 200 °C in rev-vdW-DF2. Only bare C atoms and chains become graphite, so any other fragments can jam the face, and delay that by over 100 K.", "rev-vdW-DF2": 473.0, "r²SCAN+rVV10": 498.0, "optB88-vdW": 473.0}, {"member": "MoH2Cp2", "note": "No temperature can be given in r²SCAN+rVV10 and RPBE. The precursor's carbon has no sink in the model's main runs, so any that stays shuts the face, and limits the growth by assumption. A lack of deposition by the precursor alone, or a window's upper end, is therefore no sign that it's stable. In the other limit, if its carbon can also become graphite with no barrier, which may be too easy, the precursor alone first goes on depositing at 625 °C in rev-vdW-DF2. Only bare C atoms and chains become graphite, so any other fragments can jam the face, and delay that by over 100 K.", "rev-vdW-DF2": 898.0, "optB88-vdW": 848.0}]}, {"quantity": "the width of the film's window of self-limited growth up to 400 °C, in K (25 for each temperature in it)", "methods_and_checks": ["Our own mean-field simulations of thermal ALD on one face of the film, every 25 °C from 50 to 650 °C, with rate constants from plane-wave DFT: rev-vdW-DF2's structures and vibrations, and each functional's single points. Doses are 10 Pa of the precursor for 2 s and 100 Pa of each co-reactant for 10 s. optB88-vdW is close kin to rev-vdW-DF2, and RPBE has no dispersion, which can give a molecule a false barrier to landing. The model has only the film's own surface and buries free carbon only where a quantity says so, so it can miss the decomposition that ends a real window. It assumes that by-products never return, so that an uphill cycle can run, that a dose of Si or B limits itself, and that just one layer of a compound film can react in a cycle, and mixes freely. It also assumes that H and a co-reactant's own species don't crowd the precursor's, though in DFT's layers they do. Many windows rest on that, so a note gives rev-vdW-DF2's value with shared crowding where it differs. Each cycle has its own list of steps, whose choice can change a carbon-bearing precursor's growth hundreds of times, and decide whether there is any. A full layer can jam, since a step's products need their whole size in it, which can give a false lack of growth. Growth can be very sensitive to those sizes: making one residue 7% smaller cut one cycle's a hundredfold, and giving fragments that differ only in H their own sizes, in place of one, moved some onsets by over 200 K, in several functionals alike. Growth counts as the film's where it's near its composition, the precursor doesn't go on depositing with its residues, and no one foreign solid stays favoured, with over one atom a nm² of its foreign elements on the face, through all the doses (in unlimited growth, the precursor's) of the last cycle, or of most of the last ones where they swing. One usually is after some dose, so a real film may be impure. Growth doesn't count as self-limited where a longer dose of the precursor, or of a co-reactant with Al or Zn, was found to raise the deposit steeply, to several layers. All four functionals put every checked deposition from a halide, a carbonyl or RuO4 too far uphill, by about half of its enthalpy's mean size, so a lack of growth, or etching, may be false even where they agree. This model missed our pass mark against published processes (70% of each outcome right, and temperatures within 50 K, better than guessing their median and 75% in order). So did an earlier version, whose cases guided its changes. It ran at its own doses, on flat faces, and is fitted to no case, but wasn't built blind to any. Growth counted, self-limited or not, at any temperature that the paper tried, unless one foreign solid stayed favoured. The figures are rev-vdW-DF2's. Its new cases are too few for a pass. Of 6 processes that grew the metal, it grew it in 3, but all of those are just old cases with one more dose. In 6 that grew an oxide or a nitride, it grew no metal, but nothing else either. For 7 precursors, its temperatures of decomposition were a mean 219 K from the published ones (42% of the absolute temperature; +162 K with its sign), or 120 K (23%; +40 K) if their carbon can become graphite, against 85 K for guessing their median. Many of the published ones are only upper bounds, and one is disputed. On the old cases, which are no test of the changes, it grew the metal in 19 of the 24 that did (RPBE in 4, and rev-vdW-DF2 in 2 if every adsorbate crowds every other), and wrongly in 3 of the 11 that didn't. It was off by 78 K (16%; +58 K) in 18 lowest reported temperatures of growth, against 47 K for guessing, and by 267 K (50%; +255 K) in 8 of decomposition, or 126 K (24%; +37 K) with graphite, against 86 K. Temperatures outside 50 to 650 °C count as those ends, and without graphite 9 of the 15 precursors didn't decompose below 650 °C. Most of the processes that grew the metal burn the ligands of Ru, Rh or Ir, and none confirms the model's growth from a chloride, or of a silicide or an aluminide. The model also missed our pass mark on published processes for Co, Cu, Ni, Pt, W and four nitrides, with no silicide or aluminide among them. They were listed beforehand, but the model was then changed after runs on closely related cycles, and a few weren't calculated. In rev-vdW-DF2 it grew the metal in 13 of 15 that did (7 if every adsorbate crowds every other, and 4 in RPBE), though two of those were only a Cu precursor's own decomposition. The count stayed at 13 until more of nitrogen's steps were added, which made it 14, but that came after these results had been seen, so the gain is no test. It grew the metal in just 2 of 12 more that had been set aside as poorer tests. It grew a conducting nitride in 2 of 10 that did, and only from 450 °C. Of 28 that gave an oxide, another nitride or nothing, it wrongly grew the conductor in 11 (4 with that crowding), and nothing in 14. With O₂ or O₃ as the only co-reactant, all 12 processes of Co, Cu, Ni and W really gave oxides, but it gave the metal in 7. It was off by a mean 122 K (23% of the absolute temperature; +89 K with its sign) in 11 lowest reported temperatures of growth, most of all on the nitrides, against 79 K for guessing their median. In 11 temperatures of decomposition, many only bounds and none on Cu or Ni, it was off by 264 K (51%; +264 K), or 135 K (26%; +84 K) with graphite, against 66 K. Those figures count as 650 °C the 2 that didn't grow below that, and the 7 that didn't decompose (1 with graphite)."], "members": [{"member": "Mo((CH3)3CN)2(N(CH3)2)2", "note": "Any metal from the precursor by itself grows at this compound face's rates, though it would soon cover the face, so such growth may be false. The precursor's carbon has no sink in the model's main runs, so any that stays shuts the face, and limits the growth by assumption. A lack of deposition by the precursor alone, or a window's upper end, is therefore no sign that it's stable. In the other limit, if its carbon can also become graphite with no barrier, which may be too easy, the precursor alone first goes on depositing at 475 °C in rev-vdW-DF2. Only bare C atoms and chains become graphite, so any other fragments can jam the face, and delay that by over 100 K. Near or below the simulated amounts of N*, DFT's layers rebuild the face or react, so their saturation is unsure, and a real face may go on reacting.", "rev-vdW-DF2": 0.0, "r²SCAN+rVV10": 0.0, "optB88-vdW": 0.0, "RPBE": 0.0}, {"member": "Mo(C6H6)2", "note": "The precursor's carbon has no sink in the model's main runs, so any that stays shuts the face, and limits the growth by assumption. A lack of deposition by the precursor alone, or a window's upper end, is therefore no sign that it's stable. In the other limit, if its carbon can also become graphite with no barrier, which may be too easy, the precursor alone first goes on depositing at 500 °C in rev-vdW-DF2. Only bare C atoms and chains become graphite, so any other fragments can jam the face, and delay that by over 100 K. ", "rev-vdW-DF2": 0.0, "r²SCAN+rVV10": 0.0, "optB88-vdW": 0.0, "RPBE": 0.0}, {"member": "Mo(CO)6", "note": "Any metal from the precursor by itself grows at this compound face's rates, though it would soon cover the face, so such growth may be false. The precursor's carbon has no sink in the model's main runs, so any that stays shuts the face, and limits the growth by assumption. A lack of deposition by the precursor alone, or a window's upper end, is therefore no sign that it's stable. In the other limit, if its carbon can also become graphite with no barrier, which may be too easy, the precursor alone first goes on depositing at 450 °C in rev-vdW-DF2. Only bare C atoms and chains become graphite, so any other fragments can jam the face, and delay that by over 100 K.", "rev-vdW-DF2": 0.0, "r²SCAN+rVV10": 0.0, "optB88-vdW": 0.0, "RPBE": 0.0}, {"member": "Mo(N(CH3)2)4", "note": "Any metal from the precursor by itself grows at this compound face's rates, though it would soon cover the face, so such growth may be false. The precursor's carbon has no sink in the model's main runs, so any that stays shuts the face, and limits the growth by assumption. A lack of deposition by the precursor alone, or a window's upper end, is therefore no sign that it's stable. In the other limit, if its carbon can also become graphite with no barrier, which may be too easy, the precursor alone first goes on depositing at 200 °C in rev-vdW-DF2. Only bare C atoms and chains become graphite, so any other fragments can jam the face, and delay that by over 100 K.", "rev-vdW-DF2": 0.0, "r²SCAN+rVV10": 0.0, "optB88-vdW": 0.0, "RPBE": 0.0}, {"member": "MoBr4", "note": "Any metal from the precursor by itself grows at this compound face's rates, though it would soon cover the face, so such growth may be false. MoBr3 leaves as fast as its vapour pressure in the model allows at 350 to 450 °C in rev-vdW-DF2; 400 to 500 °C in r²SCAN+rVV10; 375 to 475 °C in optB88-vdW. That rate is an upper bound, and the pressure can be several powers of ten off, so any etching, onset or end of growth there is unsure.", "rev-vdW-DF2": 0.0, "r²SCAN+rVV10": 0.0, "optB88-vdW": 0.0, "RPBE": 0.0}, {"member": "MoCl4", "note": "MoCl3 leaves as fast as its vapour pressure in the model allows at 350 to 400 °C in rev-vdW-DF2; 350 to 425 °C in r²SCAN+rVV10; 375 to 425 °C in optB88-vdW. That rate is an upper bound, and the pressure can be several powers of ten off, so any etching, onset or end of growth there is unsure. At 275 °C in RPBE the cycles don't settle, but swing, and their mean is given. Such swings need the model's uniform layer, and may not be real.", "rev-vdW-DF2": 0.0, "r²SCAN+rVV10": 0.0, "optB88-vdW": 0.0, "RPBE": 0.0}, {"member": "MoCl5", "note": "In rev-vdW-DF2 at 200 to 400 °C a dose converts or removes nearly all of the main solid in the one layer within reach, so with a deeper reach it might go on.", "rev-vdW-DF2": 0.0, "r²SCAN+rVV10": 0.0, "optB88-vdW": 0.0, "RPBE": 0.0}, {"member": "MoF5", "note": "Any metal from the precursor by itself grows at this compound face's rates, though it would soon cover the face, so such growth may be false. MoF4 leaves as fast as its vapour pressure in the model allows at 100 to 150 °C in rev-vdW-DF2; 200 to 275 °C in r²SCAN+rVV10; 150 to 225 °C in optB88-vdW. That rate is an upper bound, and the pressure can be several powers of ten off, so any etching, onset or end of growth there is unsure. Growth counts as self-limited at 300 to 650 °C in r²SCAN+rVV10, though it's unlimited at a lower temperature. Only thresholds tell the two apart, so it may still rise in step with the dose. In rev-vdW-DF2 at 275 to 400 °C a dose converts or removes nearly all of the main solid in the one layer within reach, so with a deeper reach it might go on. Near or below the simulated amounts of F*, DFT's layers rebuild the face or react, so their saturation is unsure, and a real face may go on reacting.", "rev-vdW-DF2": 0.0, "r²SCAN+rVV10": 0.0, "optB88-vdW": 0.0, "RPBE": 0.0}, {"member": "MoF6", "note": "MoF5 leaves as fast as its vapour pressure in the model allows at 50 to 75 °C in r²SCAN+rVV10. That rate is an upper bound, and the pressure can be several powers of ten off, so any etching, onset or end of growth there is unsure. In rev-vdW-DF2 at 300 to 400 °C a dose converts or removes nearly all of the main solid in the one layer within reach, so with a deeper reach it might go on. Near or below the simulated amounts of F*, DFT's layers rebuild the face or react, so their saturation is unsure, and a real face may go on reacting.", "rev-vdW-DF2": 0.0, "r²SCAN+rVV10": 0.0, "optB88-vdW": 0.0, "RPBE": 0.0}, {"member": "MoH2Cp2", "note": "The precursor's carbon has no sink in the model's main runs, so any that stays shuts the face, and limits the growth by assumption. A lack of deposition by the precursor alone, or a window's upper end, is therefore no sign that it's stable. In the other limit, if its carbon can also become graphite with no barrier, which may be too easy, the precursor alone first goes on depositing at 625 °C in rev-vdW-DF2. Only bare C atoms and chains become graphite, so any other fragments can jam the face, and delay that by over 100 K.", "rev-vdW-DF2": 0.0, "r²SCAN+rVV10": 0.0, "optB88-vdW": 0.0, "RPBE": 0.0}, {"member": "MoI4", "note": "Any metal from the precursor by itself grows at this compound face's rates, though it would soon cover the face, so such growth may be false. MoI3 leaves as fast as its vapour pressure in the model allows at 400 to 500 °C in rev-vdW-DF2; 425 to 550 °C in r²SCAN+rVV10; 425 to 525 °C in optB88-vdW. That rate is an upper bound, and the pressure can be several powers of ten off, so any etching, onset or end of growth there is unsure. In rev-vdW-DF2 MoI4's dose is over 10,000 times its vapour pressure at 50 to 75 °C, so it would probably just condense there. The model doesn't let it, so any growth there may be false. Growth counts as self-limited at 525 to 550 °C in r²SCAN+rVV10, though it's unlimited at a lower temperature. Only thresholds tell the two apart, so it may still rise in step with the dose.", "rev-vdW-DF2": 0.0, "r²SCAN+rVV10": 0.0, "optB88-vdW": 0.0, "RPBE": 0.0}, {"member": "MoO2Br2", "note": "MoOBr2 or SiO leaves as fast as its vapour pressure in the model allows at 550 to 650 °C in rev-vdW-DF2; 375 °C in r²SCAN+rVV10; 550 to 650 °C in optB88-vdW; 425 to 550 °C in RPBE. That rate is an upper bound, and the pressure can be several powers of ten off, so any etching, onset or end of growth there is unsure. Near or below the simulated amounts of O*, DFT's layers rebuild the face or react, so their saturation is unsure, and a real face may go on reacting.", "rev-vdW-DF2": 0.0, "r²SCAN+rVV10": 0.0, "optB88-vdW": 0.0, "RPBE": 0.0}, {"member": "MoO2Cl2", "note": "MoOCl2 or SiO leaves as fast as its vapour pressure in the model allows at 550 to 650 °C in rev-vdW-DF2; 350 °C in r²SCAN+rVV10; 550 to 650 °C in optB88-vdW; 425 to 550 °C in RPBE. That rate is an upper bound, and the pressure can be several powers of ten off, so any etching, onset or end of growth there is unsure. Near or below the simulated amounts of O*, DFT's layers rebuild the face or react, so their saturation is unsure, and a real face may go on reacting.", "rev-vdW-DF2": 0.0, "r²SCAN+rVV10": 0.0, "optB88-vdW": 0.0, "RPBE": 0.0}, {"member": "MoOCl4", "note": "SiO leaves as fast as its vapour pressure in the model allows at 550 to 650 °C in rev-vdW-DF2; 550 to 650 °C in optB88-vdW; 425 to 475 °C in RPBE. That rate is an upper bound, and the pressure can be several powers of ten off, so any etching, onset or end of growth there is unsure. At 325 °C in RPBE the cycles don't settle, but swing, and their mean is given. Such swings need the model's uniform layer, and may not be real. Up to 400 °C the film is etched as MoOCl3 in only some functionals (225 to 400 °C in RPBE), so that may be their error. Near or below the simulated amounts of O*, DFT's layers rebuild the face or react, so their saturation is unsure, and a real face may go on reacting.", "rev-vdW-DF2": 0.0, "r²SCAN+rVV10": 0.0, "optB88-vdW": 0.0, "RPBE": 0.0}], "agreement": {"margin": 25.0, "all methods but RPBE": {"on_each_member's_sign": {"agree": 0, "disagree": 0, "too_close_to_tell": 14}, "on_each_pair's_order": {"agree": 0, "disagree": 0, "too_close_to_tell": 91}}, "all methods": {"on_each_member's_sign": {"agree": 0, "disagree": 0, "too_close_to_tell": 14}, "on_each_pair's_order": {"agree": 0, "disagree": 0, "too_close_to_tell": 91}}, "r²SCAN+rVV10 against rev-vdW-DF2": {"on_each_member's_sign": {"agree": 0, "disagree": 0, "too_close_to_tell": 14}, "on_each_pair's_order": {"agree": 0, "disagree": 0, "too_close_to_tell": 91}, "mean_difference": 0.0, "mean_absolute_difference_as_percent_of_the_mean_size": null, "mean_absolute_difference_in_changes_between_members_as_percent_of_their_mean_size": null}, "optB88-vdW against rev-vdW-DF2": {"on_each_member's_sign": {"agree": 0, "disagree": 0, "too_close_to_tell": 14}, "on_each_pair's_order": {"agree": 0, "disagree": 0, "too_close_to_tell": 91}, "mean_difference": 0.0, "mean_absolute_difference_as_percent_of_the_mean_size": null, "mean_absolute_difference_in_changes_between_members_as_percent_of_their_mean_size": null}, "RPBE against rev-vdW-DF2": {"on_each_member's_sign": {"agree": 0, "disagree": 0, "too_close_to_tell": 14}, "on_each_pair's_order": {"agree": 0, "disagree": 0, "too_close_to_tell": 91}, "mean_difference": 0.0, "mean_absolute_difference_as_percent_of_the_mean_size": null, "mean_absolute_difference_in_changes_between_members_as_percent_of_their_mean_size": null}}}]}